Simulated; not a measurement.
{"material": "P-4m2 InGaP₂(001) [zincblende (100)] on Pa-3 SrN₂O₆(100)", "family": "junctions of semiconductors and insulators", "design": {"substrate": "SrN2O6", "film": "InGaP2", "fit": 1}, "method": "One abrupt interface between two stoichiometric slabs in vacuum, at 0 K, with the film strained to the substrate. Indices are on the axes of each space group's standard setting. Each crystal was relaxed beforehand in r²SCAN+rVV10 in VASP. The learned potential PET-MAD ranked its faces and endings, and with D3 chose the arrangement, and but for magnetic metals and some other magnets set the film's thinning and inner displacements and each slab's far face, which DFT holds as they are. r²SCAN+rVV10 in our DFT code (PAW, 480 eV, dipole correction) relaxed up to 6 Å on each side of the interface, and the same atoms of each slab alone, for up to three pairs of endings. The values are those of the pair with the highest work of separation less the cost of its two cuts, which is the potential's less what the bare slabs gain in DFT. Band edges are those of the unstrained bulk crystals in HSE06, plus any spin–orbit shift from r²SCAN in VASP, lined up by the atoms' potentials in each slab's middle, and followed to the interface along any field there.", "check_against_measurements": {"summary": "The valence offsets were compared with published measurements on 103 pairs, whatever face was measured, and the conduction offsets on 40, many of them derived from measured gaps. They were 0.91 and 0.93 eV off (root mean square). Half of the valence offsets were within 0.38 eV, but 19 missed by over 1 eV, and the worst by 3.9 eV. Sorted afterwards, those with a face that is said to be made neutral by a partly filled plane, or with a warning of a field, did no better than predicting no change, and those with a gap of over 6 eV were about 1.2 eV off. The work and the dipole are unchecked. About a fifth of the library was added after this comparison: most of its magnets, ordered alloys and semimetals, every crystal of over 24 atoms, and those with Pr, Nd or a noble gas.", "properties": {"valence offset": {"bar": "missed, with a mean error in a change of 0.92 eV, against a bar of 0.35 and 1.76 for predicting no change", "least_change_taken_as_resolved": "0.95 eV"}, "conduction offset": {"bar": "missed, with a mean error in a change of 0.70 eV, against a bar of 0.35 and 1.42 for predicting no change", "least_change_taken_as_resolved": "0.95 eV"}}}, "warnings": ["Under this face, InGaP₂'s ordered cell has planes with unlike shares of In and Ga, where a random alloy's are alike. So its bare levels and the values belong to this ordering and ending, and needn't be the alloy's.", "Only those faces of SrN₂O₆ that have small cells were tried, so it may have one of lower energy.", "InGaP₂ is a small ordered cell, which stands for a crystal whose mixed atoms are usually disordered. Its gap and band edges may differ from a random one's by a few tenths of an eV.", "Nothing tests how far the two crystals would react in time, or whether this interface could be grown. Other faces, endings or oxygen contents can give very different values."], "caution": "Some of these results are doubtful; see the notes after them.", "substrate": {"formula": "SrN2O6", "space_group": "Pa-3", "lattice_lengths_A": [7.684, 7.684, 7.684], "face": "(100)", "cells_in_the_ending": 1, "outer_planes_before_relaxing": "O₄, N₂ at 0.5 Å, Sr₂O₂ at 1.7 Å, O₂ at 1.9 Å", "on_the_relaxed_bare_face": "each element's outermost atom lies at a depth of 0.0 Å for O, 0.6 Å for N and 1.9 Å for Sr", "hse06_gap_eV": 5.78, "r2scan_rvv10_gap_without_spin_orbit_coupling_eV": 4.31, "spin_orbit_coupling_included": true, "bare_ionisation_energy_eV": 9.64, "bare_electron_affinity_eV": 3.86}, "film": {"formula": "InGaP2", "space_group": "P-4m2", "lattice_lengths_A": [3.985, 3.985, 5.709], "face": "(001)", "cells_in_the_ending": 2, "outer_planes_before_relaxing": "In, P₂ at 1.5 Å, Ga₂ at 2.9 Å", "on_the_relaxed_bare_face": "each element's outermost atom lies at a depth of 0.0 Å for In, 0.4 Å for P and 1.9 Å for Ga", "note": "The lattice lengths are the unstrained crystal's, and the bare levels the strained film's.", "hse06_gap_eV": 1.78, "r2scan_rvv10_gap_without_spin_orbit_coupling_eV": 1.39, "spin_orbit_coupling_included": true, "bare_ionisation_energy_eV": 4.69, "bare_electron_affinity_eV": 2.91}, "fit": "4 cells of InGaP₂(001) on 1 of SrN₂O₆(100), with [100] along [010], in 59.0 Å² and 154 atoms; the film is strained by −3.6% and −3.6% in the plane and +3.6% along its normal", "values": {"valence_offset_eV": 4.58, "conduction_offset_eV": 0.58, "work_of_separation_J_per_m2": 0.36, "shortest_distance_across_A": 2.52, "interface_dipole_eV": -0.37, "alignment": "staggered (type II), with the lower conduction edge in SrN₂O₆ and the higher valence edge in InGaP₂"}, "standard_errors": {}, "definitions": {"valence_offset_eV": "The film's valence edge less the substrate's.", "conduction_offset_eV": "The film's conduction edge less the substrate's.", "work_of_separation_J_per_m2": "The energy to part the interface into two relaxed slabs, with the film still strained.", "shortest_distance_across_A": "The shortest distance between an atom of the substrate and one of the film.", "interface_dipole_eV": "How far joining raises the film's levels against the substrate's, from where a common vacuum level puts them."}, "search": ["the learned potential PET-MAD, with D3's dispersion, relaxed 32 placings of 2 pairs of endings, and has a work of separation of 0.51 J/m² for this one", "SrN₂O₆ ends, before relaxing and in one cell of its face, in O₄, N₂ at 0.5 Å, Sr₂O₂ at 1.7 Å, O₂ at 1.9 Å", "InGaP₂(001) is made neutral by a partly filled outer plane, and ends, before relaxing and in 2 cells of its face, in In, P₂ at 1.5 Å, Ga₂ at 2.9 Å", "InGaP₂'s indices are on its ordered cell's axes, and its (001) is the (100) face of its parent zincblende"], "other_endings": ["in the same DFT with InGaP₂ ending in Ga, P₂ at 1.3 Å, In₂ at 2.9 Å, which ranks 0.02 J/m² behind: valence offset +4.41 eV, conduction offset +0.41 eV, dipole −0.10 eV and work of separation 0.30 J/m², with a bare ionisation energy of 5.13 eV for InGaP₂ and Ga–O nearest across (its joined cell's furthest atom, of Ga, moved 1.06 Å)"], "bonding": "shortest distance across 2.52 Å (In–O, the film's atom first); contacts within 1.17 times their covalent radii and 0.7 Å of both atoms' shortest: none", "structure": {"cell_A": [[7.684, 0.0, 0.0], [0.0, 7.684, 0.0], [0.0, 0.0, 60.48]], "symbols": "O O O O N N O O Sr Sr O O N N O O O O O O O O N N O O Sr Sr O O N N O O O O O O O O N N O O Sr Sr O O N N O O O O O O O O N N O O Sr Sr O O N N O O O O O O O O N N O O Sr Sr O O N N O O O O In P P Ga Ga P P In In P P Ga Ga P P In In P P Ga Ga P P In In P P Ga Ga P P In In P P Ga Ga P P In In P P Ga Ga P P In In P P Ga Ga P P In In P P Ga Ga P P In", "substrate_atoms": 90, "positions_from_the_learned_potential_A": [[5.63, 3.28, 7.67], [5.9, 7.11, 7.67], [7.39, 2.01, 7.91], [4.14, 5.86, 7.92], [5.25, 6.26, 8.29], [6.28, 2.42, 8.29], [5.74, 5.78, 9.37], [5.78, 1.94, 9.37], [7.62, 0.01, 9.61], [3.91, 3.85, 9.61], [2.25, 1.55, 9.59], [1.59, 5.4, 9.59], [2.69, 1.15, 10.69], [1.15, 4.99, 10.69], [0.22, 5.59, 11.26], [3.62, 1.75, 11.25], [1.66, 3.98, 11.24], [2.17, 0.14, 11.23], [5.99, 0.17, 11.72], [5.53, 4.0, 11.73], [4.03, 5.57, 11.77], [7.5, 1.72, 11.77], [5.05, 5.03, 12.26], [6.48, 1.19, 12.26], [5.59, 5.52, 13.27], [5.94, 1.68, 13.27], [0.0, 3.84, 13.44], [3.84, 0.0, 13.44], [2.1, 2.17, 13.61], [1.74, 6.01, 13.61], [2.65, 2.65, 14.64], [1.2, 6.49, 14.64], [3.67, 2.1, 15.12], [0.17, 5.94, 15.12], [1.68, 7.52, 15.19], [2.17, 3.67, 15.19], [6.01, 3.67, 15.54], [5.52, 7.52, 15.54], [7.52, 2.1, 15.61], [4.01, 5.94, 15.61], [5.04, 6.49, 16.09], [6.49, 2.65, 16.09], [5.59, 6.01, 17.12], [5.94, 2.17, 17.12], [0.0, 0.0, 17.28], [3.84, 3.84, 17.28], [2.1, 1.68, 17.45], [1.74, 5.52, 17.45], [2.65, 1.2, 18.48], [1.2, 5.04, 18.48], [0.17, 5.59, 18.96], [3.67, 1.74, 18.96], [1.68, 4.01, 19.03], [2.17, 0.17, 19.03], [6.01, 0.17, 19.38], [5.52, 4.01, 19.38], [4.01, 5.59, 19.45], [7.52, 1.74, 19.45], [5.04, 5.04, 19.93], [6.49, 1.2, 19.93], [5.59, 5.52, 20.96], [5.94, 1.68, 20.96], [0.0, 3.84, 21.13], [3.84, 0.0, 21.13], [2.11, 2.16, 21.39], [1.73, 6.0, 21.38], [2.62, 2.61, 22.42], [1.21, 6.46, 22.41], [3.62, 2.06, 22.94], [0.2, 5.92, 22.91], [1.69, 7.48, 22.96], [2.14, 3.64, 22.96], [6.03, 3.65, 23.4], [5.48, 7.5, 23.39], [7.46, 2.03, 23.39], [4.05, 5.88, 23.37], [4.98, 6.49, 23.92], [6.53, 2.64, 23.94], [5.43, 6.09, 25.04], [6.08, 2.23, 25.05], [7.68, 7.62, 24.92], [3.84, 3.79, 24.93], [1.89, 1.94, 25.37], [1.91, 5.7, 25.29], [2.35, 1.4, 26.4], [1.51, 5.26, 26.39], [0.37, 5.63, 26.81], [3.48, 1.8, 26.83], [2.21, 4.49, 27.06], [1.73, 0.51, 26.98], [0.13, 4.82, 52.81], [2.85, 1.34, 50.36], [5.12, 1.34, 50.36], [2.06, 3.27, 49.07], [5.9, 3.26, 49.08], [3.98, 7.03, 47.7], [3.98, 3.32, 47.7], [0.14, 1.33, 46.09], [3.98, 1.33, 46.09], [2.06, 1.33, 44.48], [5.9, 1.33, 44.48], [2.06, 3.25, 43.13], [5.9, 3.25, 43.13], [3.98, 7.09, 41.78], [3.98, 3.25, 41.78], [0.14, 1.33, 40.17], [3.98, 1.33, 40.17], [2.06, 1.33, 38.57], [5.9, 1.33, 38.57], [2.06, 3.25, 37.22], [5.9, 3.25, 37.22], [3.98, 7.09, 35.86], [3.98, 3.25, 35.86], [0.14, 1.33, 34.26], [3.98, 1.33, 34.26], [2.08, 1.33, 32.68], [5.89, 1.32, 32.67], [2.06, 3.25, 31.29], [5.91, 3.24, 31.28], [3.97, 6.73, 29.88], [3.99, 3.63, 29.92], [3.88, 1.35, 29.15], [3.97, 0.98, 52.81], [6.69, 5.18, 50.36], [1.27, 5.18, 50.36], [5.9, 7.11, 49.07], [2.06, 7.11, 49.08], [0.14, 3.18, 47.7], [0.14, 7.16, 47.7], [3.98, 5.17, 46.09], [0.14, 5.17, 46.09], [5.9, 5.17, 44.48], [2.06, 5.17, 44.48], [5.9, 7.09, 43.13], [2.06, 7.09, 43.13], [0.14, 3.25, 41.78], [0.14, 7.09, 41.78], [3.98, 5.17, 40.17], [0.14, 5.17, 40.17], [5.9, 5.17, 38.57], [2.06, 5.17, 38.57], [5.9, 7.09, 37.22], [2.06, 7.09, 37.22], [0.14, 3.25, 35.86], [0.14, 7.09, 35.86], [3.98, 5.17, 34.26], [0.14, 5.17, 34.26], [5.92, 5.16, 32.67], [2.04, 5.17, 32.67], [5.89, 7.08, 31.28], [2.05, 7.1, 31.29], [0.15, 2.88, 29.89], [0.13, 7.47, 29.93], [0.22, 5.18, 29.17]], "relaxed_positions_A": [[5.63, 3.28, 7.67], [5.9, 7.11, 7.67], [7.39, 2.01, 7.91], [4.14, 5.86, 7.92], [5.25, 6.26, 8.29], [6.28, 2.42, 8.29], [5.74, 5.78, 9.37], [5.78, 1.94, 9.37], [7.62, 0.01, 9.61], [3.91, 3.85, 9.61], [2.25, 1.55, 9.59], [1.59, 5.4, 9.59], [2.69, 1.15, 10.69], [1.15, 4.99, 10.69], [0.22, 5.59, 11.26], [3.62, 1.75, 11.25], [1.66, 3.98, 11.24], [2.17, 0.14, 11.23], [5.99, 0.17, 11.72], [5.53, 4.0, 11.73], [4.03, 5.57, 11.77], [7.5, 1.72, 11.77], [5.05, 5.03, 12.26], [6.48, 1.19, 12.26], [5.59, 5.52, 13.27], [5.94, 1.68, 13.27], [0.0, 3.84, 13.44], [3.84, 0.0, 13.44], [2.1, 2.17, 13.61], [1.74, 6.01, 13.61], [2.65, 2.65, 14.64], [1.2, 6.49, 14.64], [3.67, 2.1, 15.12], [0.17, 5.94, 15.12], [1.68, 7.52, 15.19], [2.17, 3.67, 15.19], [6.01, 3.67, 15.54], [5.52, 7.52, 15.54], [7.52, 2.1, 15.61], [4.01, 5.94, 15.61], [5.04, 6.49, 16.09], [6.49, 2.65, 16.09], [5.59, 6.01, 17.12], [5.94, 2.17, 17.12], [0.0, 0.0, 17.28], [3.84, 3.84, 17.28], [2.1, 1.68, 17.45], [1.74, 5.52, 17.45], [2.65, 1.2, 18.48], [1.2, 5.04, 18.48], [0.17, 5.59, 18.96], [3.67, 1.74, 18.96], [1.68, 4.01, 19.03], [2.17, 0.17, 19.03], [6.01, 0.17, 19.38], [5.52, 4.01, 19.38], [4.01, 5.59, 19.45], [7.52, 1.74, 19.45], [5.04, 5.04, 19.93], [6.49, 1.2, 19.93], [5.59, 5.52, 20.96], [5.94, 1.68, 20.96], [0.0, 3.84, 21.13], [3.84, 0.0, 21.13], [2.13, 2.21, 21.34], [1.72, 6.04, 21.35], [2.69, 2.7, 22.35], [1.17, 6.54, 22.36], [3.73, 2.18, 22.81], [0.13, 6.01, 22.82], [1.67, 7.55, 22.91], [2.2, 3.71, 22.9], [6.1, 3.77, 23.36], [5.44, 7.62, 23.36], [7.48, 2.08, 23.26], [4.08, 5.94, 23.27], [4.94, 6.6, 23.88], [6.62, 2.75, 23.87], [5.32, 6.22, 25.02], [6.25, 2.38, 25.02], [7.59, 7.7, 25.04], [3.97, 3.86, 25.04], [1.89, 1.79, 24.98], [1.98, 5.63, 24.98], [2.63, 1.1, 25.71], [1.26, 4.94, 25.72], [0.02, 5.13, 25.74], [3.86, 1.3, 25.73], [1.78, 4.09, 26.48], [2.12, 0.24, 26.48], [0.04, 3.82, 51.71], [2.75, 0.34, 49.26], [5.02, 0.34, 49.26], [1.97, 2.27, 47.98], [5.81, 2.26, 47.98], [3.89, 6.03, 46.6], [3.89, 2.32, 46.61], [0.04, 0.33, 44.99], [3.89, 0.33, 44.99], [1.97, 0.33, 43.39], [5.81, 0.33, 43.39], [1.97, 2.25, 42.04], [5.81, 2.25, 42.04], [3.89, 6.09, 40.68], [3.89, 2.25, 40.68], [0.04, 0.33, 39.08], [3.89, 0.33, 39.08], [1.97, 0.33, 37.48], [5.81, 0.33, 37.48], [1.97, 2.25, 36.12], [5.81, 2.25, 36.12], [3.89, 6.09, 34.77], [3.89, 2.25, 34.77], [0.04, 0.33, 33.17], [3.89, 0.33, 33.17], [1.99, 0.33, 31.55], [5.79, 0.32, 31.57], [1.96, 2.25, 30.16], [5.8, 2.24, 30.21], [3.93, 5.64, 28.76], [3.91, 2.68, 28.77], [3.9, 0.31, 28.29], [3.88, -0.02, 51.71], [6.6, 4.18, 49.26], [1.18, 4.18, 49.26], [5.81, 6.11, 47.98], [1.97, 6.11, 47.98], [0.04, 2.18, 46.6], [0.05, 6.16, 46.61], [3.89, 4.17, 44.99], [0.04, 4.17, 44.99], [5.81, 4.17, 43.39], [1.97, 4.17, 43.39], [5.81, 6.09, 42.04], [1.97, 6.09, 42.04], [0.04, 2.25, 40.68], [0.04, 6.09, 40.68], [3.89, 4.17, 39.08], [0.04, 4.17, 39.08], [5.81, 4.17, 37.48], [1.97, 4.17, 37.48], [5.81, 6.09, 36.12], [1.97, 6.09, 36.12], [0.04, 2.25, 34.77], [0.04, 6.09, 34.77], [3.89, 4.17, 33.17], [0.04, 4.17, 33.17], [5.83, 4.17, 31.57], [1.95, 4.18, 31.55], [5.81, 6.09, 30.21], [1.97, 6.1, 30.16], [-0.0, 1.8, 28.76], [0.02, 6.52, 28.78], [0.03, 4.15, 28.3]], "largest_force_eV_per_A": 0.3}, "notes_on_the_results": {"warnings": ["InGaP₂'s bare levels, and so the dipole, are those of its partly filled plane, and may be far from a real surface's. So may the line-up, where the crystals hardly bond.", "Relaxation hadn't settled in the joined cell (0.30 eV/Å)."]}, "run_times": ["structure search with the learned potential PET-MAD and D3 (154 atoms): 613 s on 16 vCPUs (AMD EPYC).", "r²SCAN+rVV10 potentials and edges of a bulk crystal in our DFT code, 2 runs (4 to 36 atoms): 5 to 6 s each on 16 vCPUs (AMD EPYC).", "HSE06 band edges of a bulk crystal in our DFT code (36 atoms): 16 s on 60 vCPUs (AMD EPYC).", "HSE06 band edges of a bulk crystal in our DFT code (4 atoms): 8 s on 16 vCPUs (AMD EPYC).", "r²SCAN+rVV10 relaxation of a slab in our DFT code, 9 runs (64 to 154 atoms): 76 to 1,565 s each on 16 vCPUs (AMD EPYC, Intel Xeon).", "r²SCAN+rVV10 single point of a slab in our DFT code, 5 runs (64 to 154 atoms): 61 to 329 s each on 16 vCPUs (AMD EPYC, Intel Xeon)."]}